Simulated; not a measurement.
{"reaction": "WF6 + cyclo[OSiH2OSiH2] → W(OSiH2OSiH2F)F5", "site": "cyclo[OSiH2OSiH2] stands for a siloxane ring of two Si. The surface is silica.", "what": "Exchange, which opens the ring. It breaks W–F and Si–O, and makes W–O and Si–F.", "about": "In area-selective deposition, unwanted growth often starts at a few sites or flaws of the surface that should stay bare. This is one first reaction at such a site, of a precursor, a fragment of one, an inhibitor, a co-reactant or a by-product. The second reactant is a small molecule that stands for one site of a surface, and its other groups only cap the bonds that would go on into the solid. It's free in the gas, so it lacks the solid's stiffness, crowding and neighbouring sites, and a cap that bends round and binds can set a value or a trend. Each molecule is taken as a monomer, though some dimerise, as many of Al's do. The entropies and rates are those of two free molecules, so they don't give a chance of sticking to a surface. The reaction was listed by rule, so the same pair may react faster in another way, and its molecules may never have been made. A complex may be held by a cap, and needn't be the lowest. Formulas show which atoms were joined at the start, and no multiple bonds.", "method": {"program": "PySCF 2.15.1, in Gaussian basis sets with density fitting. Elements beyond Kr have scalar-relativistic core potentials, and lighter ones no relativity.", "search": "The learned potential OrbMol-v2 searched each molecule's shapes, conformers and spins. It sought the path from random guesses with the bonds half made, and by drawing the free molecules together, and followed each saddle down on both sides. Isomers of one complex are taken to interconvert freely.", "structures": "The lowest few forms of each molecule and the lowest path's saddles were relaxed in ωB97X-D3(BJ), in def2-TZVP with def2-SVP on C and H. So were that path's intermediates, and the reactants' complex and the deepest one where the potential binds them by over 34 kJ/mol, in one whole spin. That functional also gave the harmonic vibrations (by finite differences), the dipoles, the Mayer bond orders and the Hirshfeld charges, whose free atoms are spherical, spin-restricted Hartree–Fock ones.", "energies": "Single points on those structures in def2-TZVPD, with no counterpoise correction. ωB97M-V is the main method, and each molecule has the spin that is lowest in it. Open shells are unrestricted, and so is a singlet saddle, pair's complex or molecule with a partly filled d shell, where ωB97X-D3(BJ) finds that lower. Those states were tested for stability only in that functional, from which the others start. The d⁰ molecules of Cr, Ru and Os were tested too, unless a doubt says otherwise, but are taken as open shells only where all four functionals prefer that by 8 kJ/mol or more, since exact exchange favours it. Other singlet molecules are restricted and untested. r²SCAN has no exact exchange, and usually puts barriers too low. Spin–orbit coupling is left out, but for the levels of free O, OH and halogen atoms, which are from separate first-order PBE0 runs in our DFT code.", "CCSD(T)": "On restricted Hartree–Fock orbitals with a frozen core, in def2-TZVPP, plus MP2's change on going to def2-QZVPP. It isn't extrapolated to a complete basis. Transition metals' outer s and p shells, and the d shells of Ga to Br and In to I, are correlated in these valence bases with no counterpoise correction, which overbinds their saddles and complexes (by up to 26 kJ/mol, or 39%, in a few tests in MP2).", "thermal_terms": "Ideal gases at 1 bar, of rigid rotors with unscaled harmonic vibrations, each in one conformer. The entropy of modes under about 100 cm⁻¹ is damped by Grimme's formula. All the methods share these terms.", "rates": "Transition-state theory from the free reactants over each saddle, with Eckart's tunnelling. That is in series with their meeting, as hard spheres 5 Å across, and with the products' parting, by detailed balance with such a meeting (or for a single product, with its falling apart at kT/h). They're forward rates, in the limit of high pressure, with any complex in a steady state. An error of 10 kJ/mol changes one eightfold at 300 °C. The shared entropies' error can be tenfold too, and isn't in the spread."}, "known_errors": ["Against measurements on small molecules, ωB97M-V missed three of our five marks. Its reaction enthalpies are off by 7 kJ/mol on average (8%) in 27 cases with no transition metal, which passed, and by 20 (24%) in 14 with one, which missed. Its 16 rates of abstraction are off threefold on average, which passed. Its 12 other rates are off twentyfold, and their changes between like cases by 106%, which missed. The worst are its only two of transition metals: Ti(NMe2)4 with NH3 is ten million times too slow, for no known reason, and Fe(CO)4 with H2, which changes spin, 20,000 times too fast. Its 20 activation energies are off by 7 kJ/mol (42%), which missed. In that order CCSD(T), which lacks that Ti case, is off by 6%, 16%, elevenfold, eightfold and 21%. Four more cases have no calculated rate. Nearly all the rates are of silanes and germanes, and none is of Mo, W, Ru, Rh or Ir, nor of an exchange between centres, a silylation, an addition to an oxo or a transfer of O.", "In 47 random cases with a rate, most of them small, a separate search from other random starts gave one over ten times higher in 1 (2%), by 300,000 times, and over ten times lower in 2.", "DFT refines only the potential's lowest saddle for a stage, unless that fails. ", "No site's model was checked against a measurement on a surface. So a small difference between two sites may be chance."], "molecules": {"WF6": {"spin": "singlet", "reacting_bonds": ["W–F 1.84 Å, order 1.09"], "charges_e": ["W +0.99"], "dipole_D": 0.0, "symmetry_number": 24}, "cyclo[OSiH2OSiH2]": {"spin": "singlet", "reacting_bonds": ["Si–O 1.68 Å, order 1.06"], "charges_e": ["Si +0.50"], "dipole_D": 0.0, "symmetry_number": 4}, "W(OSiH2OSiH2F)F5": {"spin": "singlet", "reacting_bonds": ["W–O 1.83 Å, order 1.25", "Si–F 1.60 Å, order 1.11"], "charges_e": ["W +0.97", "Si +0.49"], "dipole_D": 2.33, "symmetry_number": 1}}, "the_parted_bond_in_the_product": "W–F 5.88 Å, order 0.00", "reaction_enthalpy_at_298_K_kJ_mol": {"ωB97M-V": -174.3, "PW6B95-D3(BJ)": -177.0, "PBE0-D3(BJ)": -175.6, "r²SCAN-D4": -173.7, "CCSD(T)": -186.6, "range": "12.9 kJ/mol, 7% of their mean size", "signs": "agree"}, "of_which_zero_point_kJ_mol": 3.6, "reaction_entropy_at_298_K_J_mol_K": -107.7, "ωB97M-V_reaction_free_energy_at_1_bar_kJ_mol": {"100 °C": -132.5, "200 °C": -119.5, "300 °C": -106.4, "400 °C": -93.1}, "paths": [{"whole_spin": "singlet", "tries": 128, "path": "The lowest found. A lower one may exist.", "stages": [{"saddle_between": "the reactants' complex and the product, by descents on the potential, whose saddle is like this one", "imaginary_mode_cm-1": "147i", "enthalpy_over_the_free_reactants_at_298_K_kJ_mol": {"ωB97M-V": -6.1, "PW6B95-D3(BJ)": -9.4, "PBE0-D3(BJ)": 0.7, "r²SCAN-D4": -6.5, "CCSD(T)": -10.1, "range": "10.8 kJ/mol, of values near zero", "signs": "too near zero to tell"}, "of_which_zero_point_kJ_mol": 6.2, "entropy_at_298_K_J_mol_K": -160.5, "parting": ["W–F 2.16 Å, order 0.42", "Si–O 1.90 Å, order 0.57"], "forming": ["W–O 2.01 Å, order 0.70", "Si–F 1.81 Å, order 0.61"], "charge_on_the_first_reactants_atoms_e": -0.03, "structure_Å": "W 0.00 0.00 0.00; F 0.90 0.64 1.51; F -0.77 1.67 -0.07; F -0.74 -0.93 1.41; F -1.60 -0.58 -0.72; F 0.07 0.28 -2.14; F 0.90 -1.53 -0.46; O 2.56 2.47 -2.11; Si 2.63 2.25 -0.49; H 1.94 3.27 0.31; H 3.95 1.89 0.04; O 1.67 0.87 -0.70; Si 1.60 1.14 -2.58; H 0.86 1.77 -3.69; H 2.44 0.00 -3.01"}]}], "rates": {"°C": [100, 200, 300, 400], "log10_rate_constant_cm3_per_molecule_and_s": {"ωB97M-V": [-14.0, -14.1, -14.1, -14.1], "PW6B95-D3(BJ)": [-13.6, -13.7, -13.8, -13.9], "PBE0-D3(BJ)": [-15.0, -14.8, -14.7, -14.6], "r²SCAN-D4": [-14.0, -14.1, -14.1, -14.1], "CCSD(T)": [-13.5, -13.7, -13.8, -13.8], "range": [1.5, 1.1, 0.9, 0.8]}, "ωB97M-V_log10_chance_per_collision": [-4.5, -4.6, -4.6, -4.7], "ωB97M-V_limited_at_300_°C_by": "a saddle", "ωB97M-V_tunnelling_factor_at_the_highest_saddle": [1.0, 1.0, 1.0, 1.0]}, "doubts": ["Some of these results are doubtful; see the notes after them."], "notes_on_the_results": {"doubts": ["Its highest saddle lies below the free reactants in electronic energy, where transition-state theory overstates the rate. No barrier was sought on the way into the complex before it."]}, "run_times": ["search over shapes, conformers and spins, with the learned potential OrbMol-v2, 3 runs (7 to 15 atoms): 16 to 99 s each on 4 vCPUs (AMD EPYC, Intel Xeon).", "ωB97X-D3(BJ) relaxations and vibrations, and single points in four functionals, in PySCF, 2 runs (7 to 8 atoms): 87 to 278 s each on 8 vCPUs (AMD EPYC).", "ωB97X-D3(BJ) relaxations and vibrations, and single points in four functionals, in PySCF (15 atoms): 2,952 s on 16 vCPUs (AMD EPYC).", "search for a reaction's path, with the learned potential OrbMol-v2, 2 runs (15 atoms): 248 to 315 s each on 16 vCPUs (AMD EPYC, Intel Xeon).", "ωB97X-D3(BJ) saddle search and vibrations, and single points in four functionals, in PySCF (15 atoms): 1,437 s on 16 vCPUs (Intel Xeon).", "CCSD(T) in a triple-zeta basis, and MP2 in that and a quadruple-zeta one, in PySCF, 2 runs (15 atoms): 8,982 to 9,246 s each on 32 vCPUs (Intel Xeon).", "CCSD(T) in a triple-zeta basis, and MP2 in that and a quadruple-zeta one, in PySCF (7 atoms): 630 s on 16 vCPUs (AMD EPYC).", "CCSD(T) in a triple-zeta basis, and MP2 in that and a quadruple-zeta one, in PySCF (8 atoms): 163 s on 8 vCPUs (AMD EPYC)."]}